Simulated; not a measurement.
{"reaction": "HfHF3 + H2 → HfH2F2 + HF", "what": "Hydrogenolysis in the gas: one H of H2 takes the place of F on Hf, and that leaves with the other.", "about": "One reaction of two uncharged molecules in the gas. The first is a precursor for atomic layer or chemical vapour deposition, a fragment of one or the product of its earlier exchanges, and the other a co-reactant, etchant, by-product or radical that it may meet. Such reactions run where doses overlap, and are only analogues of those on a surface. The reaction was listed by rule, so the same pair may react faster in another way, and its molecules may never have been made. Each is taken as a monomer, though some, such as BH3 and many of Al's, dimerise. Formulas show which atoms are joined, and no multiple bonds.", "method": {"program": "PySCF 2.15.1, in Gaussian basis sets with density fitting. Elements beyond Kr have scalar-relativistic core potentials, and lighter ones no relativity.", "search": "The learned potential OrbMol-v2 searched each molecule's shapes, conformers and spins. It sought the path from random guesses with the bonds half made, and by drawing the free molecules together, and followed each saddle down on both sides. Isomers of one complex are taken to interconvert freely.", "structures": "The lowest few forms of each molecule and the lowest path's saddles were relaxed in ωB97X-D3(BJ), in def2-TZVP with def2-SVP on C and H. So were that path's intermediates, and the reactants' complex and the deepest one where the potential binds them by over 34 kJ/mol, in one whole spin. That functional also gave the harmonic vibrations (by finite differences), the dipoles, the Mayer bond orders and the Hirshfeld charges, whose free atoms are spherical, spin-restricted Hartree–Fock ones.", "energies": "Single points on those structures in def2-TZVPD, with no counterpoise correction. ωB97M-V is the main method, and each molecule has the spin that is lowest in it. Open shells are unrestricted, and so is a singlet saddle, pair's complex or molecule with a partly filled d shell, where ωB97X-D3(BJ) finds that lower. Those states were tested for stability only in that functional, from which the others start. The d⁰ molecules of Cr, Ru and Os were tested too, unless a doubt says otherwise, but are taken as open shells only where all four functionals prefer that by 8 kJ/mol or more, since exact exchange favours it. Other singlet molecules are restricted and untested. r²SCAN has no exact exchange, and usually puts barriers too low. Spin–orbit coupling is left out, but for the levels of free O, OH and halogen atoms, which are from separate first-order PBE0 runs in our DFT code.", "CCSD(T)": "On restricted Hartree–Fock orbitals with a frozen core, in def2-TZVPP, plus MP2's change on going to def2-QZVPP. It isn't extrapolated to a complete basis. Transition metals' outer s and p shells, and the d shells of Ga to Br and In to I, are correlated in these valence bases with no counterpoise correction, which overbinds their saddles and complexes (by up to 26 kJ/mol, or 39%, in a few tests in MP2).", "thermal_terms": "Ideal gases at 1 bar, of rigid rotors with unscaled harmonic vibrations, each in one conformer. The entropy of modes under about 100 cm⁻¹ is damped by Grimme's formula. All the methods share these terms.", "rates": "Transition-state theory from the free reactants over each saddle, with Eckart's tunnelling. That is in series with their meeting, as hard spheres 5 Å across, and with the products' parting, by detailed balance with such a meeting (or for a single product, with its falling apart at kT/h). They're forward rates, in the limit of high pressure, with any complex in a steady state. An error of 10 kJ/mol changes one eightfold at 300 °C. The shared entropies' error can be tenfold too, and isn't in the spread."}, "known_errors": ["Against measurements on small molecules, ωB97M-V missed three of our five marks. Its reaction enthalpies are off by 7 kJ/mol on average (8%) in 27 cases with no transition metal, which passed, and by 20 (24%) in 14 with one, which missed. Its 16 rates of abstraction are off threefold on average, which passed. Its 12 other rates are off twentyfold, and their changes between like cases by 106%, which missed. The worst are its only two of transition metals: Ti(NMe2)4 with NH3 is ten million times too slow, for no known reason, and Fe(CO)4 with H2, which changes spin, 20,000 times too fast. Its 20 activation energies are off by 7 kJ/mol (42%), which missed. In that order CCSD(T), which lacks that Ti case, is off by 6%, 16%, elevenfold, eightfold and 21%. Four more cases have no calculated rate. Nearly all the rates are of silanes and germanes, and none is of Mo, W, Ru, Rh or Ir, nor of an exchange between centres, a silylation, an addition to an oxo or a transfer of O.", "In 47 random cases with a rate, most of them small, a separate search from other random starts gave one over ten times higher in 1 (2%), by 300,000 times, and over ten times lower in 2.", "DFT refines only the potential's lowest saddle for a stage, unless that fails. "], "molecules": {"HfHF3": {"spin": "singlet", "reacting_bonds": ["Hf–F 1.90 Å, order 0.99"], "charges_e": ["Hf +0.96"], "dipole_D": 0.04, "symmetry_number": 3}, "H2": {"spin": "singlet", "reacting_bonds": ["H–H 0.76 Å, order 1.00"], "dipole_D": 0.0, "symmetry_number": 2}, "HfH2F2": {"spin": "singlet", "reacting_bonds": ["Hf–H 1.85 Å, order 0.97"], "charges_e": ["Hf +0.87"], "dipole_D": 0.32, "symmetry_number": 2}, "HF": {"spin": "singlet", "reacting_bonds": ["H–F 0.93 Å, order 0.97"], "dipole_D": 1.9, "symmetry_number": 1}}, "reaction_enthalpy_at_298_K_kJ_mol": {"ωB97M-V": 217.8, "PW6B95-D3(BJ)": 221.0, "PBE0-D3(BJ)": 214.3, "r²SCAN-D4": 231.9, "CCSD(T)": 220.1, "range": "17.6 kJ/mol, 8% of their mean size", "signs": "agree"}, "of_which_zero_point_kJ_mol": 8.3, "reaction_entropy_at_298_K_J_mol_K": 24.0, "ωB97M-V_reaction_free_energy_at_1_bar_kJ_mol": {"100 °C": 208.8, "200 °C": 206.6, "300 °C": 204.5, "400 °C": 202.5}, "paths": [{"whole_spin": "singlet", "tries": 64, "path": "The lowest found. A lower one may exist.", "stages": [{"no_barrier": "On the potential the free products can fall together into the reactants' complex with no barrier. ωB97X-D3(BJ) single points at 21 places on that approach, from +0 to -230 kJ/mol over those molecules in their lowest spins, show none over 4 kJ/mol, though one between two of them wouldn't show, and that functional and basis tend to bind more than ωB97M-V does."}], "lowest_complexes_found": [{"what": "the reactants' complex", "enthalpy_over_the_free_reactants_at_298_K_kJ_mol": {"ωB97M-V": -2.5, "PW6B95-D3(BJ)": -2.0, "PBE0-D3(BJ)": -1.9, "r²SCAN-D4": -2.0, "range": "0.6 kJ/mol, of values near zero", "signs": "too near zero to tell"}, "entropy_at_298_K_J_mol_K": -78.9, "parting": ["Hf–F 1.91 Å, order 0.98", "H–H 0.76 Å, order 0.91"], "forming": ["Hf–H 2.75 Å, order 0.07", "H–F 2.60 Å, order 0.00"], "charge_on_the_first_reactants_atoms_e": -0.09}]}], "rates": {"no_saddle": "The methods enter only by the reaction's free energy, so their agreement says nothing of the rate's error.", "°C": [100, 200, 300, 400], "log10_rate_constant_cm3_per_molecule_and_s": {"ωB97M-V": [-38.5, -32.0, -27.8, -24.9], "PW6B95-D3(BJ)": [-39.0, -32.4, -28.1, -25.1], "PBE0-D3(BJ)": [-38.0, -31.7, -27.5, -24.6], "r²SCAN-D4": [-40.5, -33.6, -29.1, -26.0], "CCSD(T)": [-38.8, -32.3, -28.0, -25.1], "range": [2.5, 1.9, 1.6, 1.4]}, "ωB97M-V_log10_chance_per_collision": [-29.7, -23.3, -19.1, -16.2], "ωB97M-V_limited_at_300_°C_by": "the products' parting, so this is only a ceiling, and the need to line up can make the real rate far lower"}, "run_times": ["search over shapes, conformers and spins, with the learned potential OrbMol-v2, 4 runs (2 to 5 atoms): 12 to 17 s each on 4 vCPUs (AMD EPYC, Intel Xeon).", "ωB97X-D3(BJ) relaxations and vibrations, and single points in four functionals, in PySCF, 4 runs (2 to 5 atoms): 8 to 70 s each on 4 vCPUs (AMD EPYC).", "search for a reaction's path, with the learned potential OrbMol-v2 (7 atoms): 210 s on 16 vCPUs (AMD EPYC).", "ωB97X-D3(BJ) single points along a path, in PySCF (7 atoms): 51 s on 8 vCPUs (AMD EPYC).", "ωB97X-D3(BJ) relaxation of a complex, its vibrations, and single points in four functionals, in PySCF (7 atoms): 251 s on 8 vCPUs (AMD EPYC).", "CCSD(T) in a triple-zeta basis, and MP2 in that and a quadruple-zeta one, in PySCF (5 atoms): 102 s on 8 vCPUs (AMD EPYC).", "CCSD(T) in a triple-zeta basis, and MP2 in that and a quadruple-zeta one, in PySCF, 3 runs (2 to 5 atoms): 4 to 59 s each on 4 vCPUs (AMD EPYC)."]}